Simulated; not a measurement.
{"formula": "LiAc6Si2S14", "space_group": "P3", "property": "plasma frequency and Fermi velocity", "method": {"name": "r²SCAN+rVV10", "program": "The DFT code and BoltzTraP2 26.3.1", "known_error": "In our tests on 28 metals, its plasma frequencies missed the measured ones by 13% in the median and were mostly too high, most of all in the magnets Fe and FeSn, at 1.7 and 2.6 times the measured."}, "notes": ["BoltzTraP2 interpolated the bands from 562 irreducible k-points. The sums over the Fermi surface are at 300 K, without spin–orbit coupling. The plasma frequency is Drude's, unscreened. All electrons are taken to have one mean free path λ, which isn't calculated. Correlations that make electrons heavier are left out.", "These are the figures of the magnetic order that is given, and can change much with that order."], "caution": "The crystal's structure or ground state is in some doubt; see the notes after the results.", "structure": {"cell": {"a": 10.659, "c": 5.846}, "sites": [["Li", "1a", 0, 0, -0.0059], ["Ac", "3d", 0.12, 0.3563, 0.2533], ["Ac", "3d", 0.3562, 0.2359, 0.7462], ["Si", "1b", "1/3", "2/3", 0.6724], ["Si", "1c", "2/3", "1/3", 0.1666], ["S", "1b", "1/3", "2/3", 0.0315], ["S", "1c", "2/3", "1/3", 0.5263], ["S", "3d", 0.082, 0.2462, 0.7641], ["S", "3d", 0.1215, 0.5939, 0.5367], ["S", "3d", 0.2473, 0.166, 0.2494], ["S", "3d", 0.5276, 0.1213, 0.0326]], "relaxed_in": "r²SCAN+rVV10", "starting_structure": "a guess, made by putting other elements into another crystal's structure, and relaxing or resizing it with learned potentials"}, "values": {"plasma_frequency_eV": 0.76, "rms_fermi_velocity_1e5_m_per_s": 1.07, "resistivity_times_mean_free_path_1e-16_ohm_m2": 100, "lowest_plasma_frequency_eV": 0.53, "highest_plasma_frequency_eV": 1.09, "resistivity_times_mean_free_path_along_best_axis_1e-16_ohm_m2": 52.3, "resistivity_times_mean_free_path_along_worst_axis_1e-16_ohm_m2": 185, "spin_polarisation_of_current_percent": -50}, "ground_state": {"method": "r²SCAN+rVV10", "program": "dft", "energy_above_hull_meV_per_atom": 50, "magnetic_order": "ferromagnetic", "kind_of_order_is_decided_in_this_method": false}, "notes_on_the_results": {"notes": ["The plasma frequency is 0.53 eV in the ab plane and 1.09 along c, with a root mean square of 0.76.", "The resistivity times λ is 185 × 10⁻¹⁶ Ω m² in the ab plane and 52.3 along c, with a harmonic mean of 100.", "The mean plasma frequency is 0.38 eV for the majority spin and 0.66 eV for the minority spin, which add in squares. In these sums the two spins have 0.14 and 0.35 states per eV and atom, with root-mean-square velocities of 1.01 and 1.10 × 10⁵ m/s. With one relaxation time, the current's spin polarisation is 50%, in favour of the minority spin.", "The remaining notes are on the crystal's structure and ground state.", "The magnetic order is undecided, since no order with opposed spins was tried. DFT often gives a metal weak moments that the real one lacks, so this one's may not be real.", "The ground state's Fermi level lies about 0.2 eV below a gap of about 2.5 eV, with 1 hole between them for every 23 atoms. A functional without exact exchange, or a high symmetry, can spread out a carrier that the real crystal traps.", "The moments vanish in a run with spin–orbit coupling, so the magnetic order that is given may exist only without it."]}, "run_times": {"this_property": ["r²SCAN+rVV10 single point with band energies, 8 runs (23 atoms, 192 k-points, spin-polarised): from 5.3 min (bands at 34 k-points) to 17 min (bands at 320 k-points) on 16 vCPUs (Intel Xeon), summing to 96 min.", "BoltzTraP2, band interpolation and Boltzmann transport, 4 runs (23 atoms): from 4 s (11 bands, 34 irreducible k-points) to 7 s (12 bands, 562 irreducible k-points) on 4 vCPUs (AMD EPYC), summing to 21 s.", "Together these used 26 vCPU-hours."]}}